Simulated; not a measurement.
{"material": "Pnma Ca₂Sn(100) on R-3c Ga₂O₃(10-11)", "family": "junctions of semiconductors and insulators", "design": {"substrate": "Ga2O3 R-3c", "film": "Ca2Sn", "fit": 1}, "method": "One abrupt interface between two stoichiometric slabs in vacuum, at 0 K, with the film strained to the substrate. Indices are on the axes of each space group's standard setting. Each crystal was relaxed beforehand in r²SCAN+rVV10 in VASP. The learned potential PET-MAD ranked its faces and endings, and with D3 chose the arrangement, and but for magnetic metals and some other magnets set the film's thinning and inner displacements and each slab's far face, which DFT holds as they are. r²SCAN+rVV10 in our DFT code (PAW, 480 eV, dipole correction) relaxed up to 6 Å on each side of the interface, and the same atoms of each slab alone, for up to three pairs of endings. The values are those of the pair with the highest work of separation less the cost of its two cuts, which is the potential's less what the bare slabs gain in DFT. Band edges are those of the unstrained bulk crystals in HSE06, plus any spin–orbit shift from r²SCAN in VASP, lined up by the atoms' potentials in each slab's middle, and followed to the interface along any field there.", "check_against_measurements": {"summary": "The valence offsets were compared with published measurements on 103 pairs, whatever face was measured, and the conduction offsets on 40, many of them derived from measured gaps. They were 0.91 and 0.93 eV off (root mean square). Half of the valence offsets were within 0.38 eV, but 19 missed by over 1 eV, and the worst by 3.9 eV. Sorted afterwards, those with a face that is said to be made neutral by a partly filled plane, or with a warning of a field, did no better than predicting no change, and those with a gap of over 6 eV were about 1.2 eV off. The work and the dipole are unchecked. About a fifth of the library was added after this comparison: most of its magnets, ordered alloys and semimetals, every crystal of over 24 atoms, and those with Pr, Nd or a noble gas.", "properties": {"valence offset": {"bar": "missed, with a mean error in a change of 0.92 eV, against a bar of 0.35 and 1.76 for predicting no change", "least_change_taken_as_resolved": "0.95 eV"}, "conduction offset": {"bar": "missed, with a mean error in a change of 0.70 eV, against a bar of 0.35 and 1.42 for predicting no change", "least_change_taken_as_resolved": "0.95 eV"}}}, "known_limit": "Our DFT code often warns that a k-mesh, which is shifted off Γ, lacks the crystal's symmetry. For 107 bulk crystals with that warning, the HSE06 gaps were within 0.1 eV of VASP's. Its effect on the slabs is untested.", "warnings": ["Nothing tests how far the two crystals would react in time, or whether this interface could be grown. Other faces, endings or oxygen contents can give very different values."], "caution": "Some of these results are doubtful; see the notes after them.", "substrate": {"formula": "Ga2O3", "space_group": "R-3c", "lattice_lengths_A": [4.985, 4.985, 13.421], "face": "(10-11)", "cells_in_the_ending": 1, "outer_planes_before_relaxing": "O, Ga at 0.4 Å, O at 0.8 Å, Ga at 1.2 Å", "on_the_relaxed_bare_face": "each element's outermost atom lies at a depth of 0.0 Å for O and 0.7 Å for Ga", "hse06_gap_eV": 4.63, "r2scan_rvv10_gap_without_spin_orbit_coupling_eV": 3.53, "spin_orbit_coupling_included": true, "bare_ionisation_energy_eV": 9.12, "bare_electron_affinity_eV": 4.48}, "film": {"formula": "Ca2Sn", "space_group": "Pnma", "lattice_lengths_A": [7.907, 5.04, 9.531], "face": "(100)", "cells_in_the_ending": 1, "outer_planes_before_relaxing": "Ca, Ca at 1.1 Å, Sn₂ at 1.8 Å, Ca at 2.5 Å", "on_the_relaxed_bare_face": "each element's outermost atom lies at a depth of 0.0 Å for Ca and 1.1 Å for Sn", "note": "The lattice lengths are the unstrained crystal's, and the bare levels the strained film's.", "hse06_gap_eV": 0.38, "r2scan_rvv10_gap_without_spin_orbit_coupling_eV": 0.31, "spin_orbit_coupling_included": true, "bare_ionisation_energy_eV": 2.28, "bare_electron_affinity_eV": 1.9}, "fit": "1 cell of Ca₂Sn(100) on 2 of Ga₂O₃(10-11), with [010] along [1-210], in 46.9 Å² and 126 atoms; the film is strained by −1.1% and −1.4% in the plane and +1.1% along its normal", "values": {"valence_offset_eV": 4.38, "conduction_offset_eV": 0.12, "work_of_separation_J_per_m2": 2.26, "shortest_distance_across_A": 2.16, "interface_dipole_eV": -2.46, "alignment": "between types I and II, as the two conduction edges are nearly level"}, "standard_errors": {"valence_offset_eV": 0.2, "conduction_offset_eV": 0.2, "interface_dipole_eV": 0.2}, "definitions": {"valence_offset_eV": "The film's valence edge less the substrate's.", "conduction_offset_eV": "The film's conduction edge less the substrate's.", "work_of_separation_J_per_m2": "The energy to part the interface into two relaxed slabs, with the film still strained.", "shortest_distance_across_A": "The shortest distance between an atom of the substrate and one of the film.", "interface_dipole_eV": "How far joining raises the film's levels against the substrate's, from where a common vacuum level puts them.", "standard_errors": "Rough allowances for tied endings, a field in a slab, charge in r²SCAN's bands or a semimetal's gap on the k-mesh. They aren't statistical, and leave out the method's own error."}, "search": ["the learned potential PET-MAD, with D3's dispersion, relaxed 32 placings, and has a work of separation of 2.35 J/m² for this one", "Ga₂O₃ ends, before relaxing and in one cell of its face, in O, Ga at 0.4 Å, O at 0.8 Å, Ga at 1.2 Å", "Ca₂Sn ends, before relaxing and in one cell of its face, in Ca, Ca at 1.1 Å, Sn₂ at 1.8 Å, Ca at 2.5 Å"], "other_endings": [], "bonding": "shortest distance across 2.16 Å (Ca–O, the film's atom first); contacts within 1.17 times their covalent radii and 0.7 Å of both atoms' shortest: Ca–O 12.8 per nm² at 2.16–2.53 Å, Sn–Ga 4.3 per nm² at 2.72–2.75 Å", "structure": {"cell_A": [[4.985, 0.0, 0.0], [0.0, 9.399, 0.0], [0.0, 0.0, 56.0]], "symbols": "O Ga O Ga O O Ga O Ga O O Ga O Ga O O Ga O Ga O O Ga O Ga O O Ga O Ga O O Ga O Ga O O Ga O Ga O O Ga O Ga O O Ga O Ga O O Ga O Ga O O Ga O Ga O O Ga O Ga O O Ga O Ga O O Ga O Ga O O Ga O Ga O O Ga O Ga O O Ga O Ga O Ca Ca Sn Sn Ca Ca Ca Ca Sn Sn Ca Ca Ca Ca Sn Sn Ca Ca Ca Ca Sn Sn Ca Ca Ca Ca Sn Sn Ca Ca Ca Ca Sn Sn Ca Ca", "substrate_atoms": 90, "positions_from_the_learned_potential_A": [[1.04, 4.53, 7.06], [2.55, 3.93, 7.8], [3.79, 2.56, 7.91], [2.79, 0.97, 8.27], [0.96, 0.72, 8.55], [1.71, 3.15, 9.37], [0.03, 2.32, 9.46], [3.58, 0.95, 10.03], [2.49, 4.29, 10.61], [4.25, 3.58, 10.8], [0.78, 1.32, 11.27], [2.5, 0.6, 11.63], [1.49, 3.94, 12.15], [0.0, 2.58, 12.52], [3.25, 1.84, 12.9], [4.23, 4.33, 13.34], [2.49, 3.58, 13.71], [0.98, 2.24, 14.14], [2.49, 0.89, 14.58], [4.23, 0.15, 14.95], [3.25, 2.64, 15.39], [0.0, 1.89, 15.77], [1.51, 0.55, 16.2], [2.49, 3.9, 16.63], [0.76, 3.16, 17.01], [4.23, 0.95, 17.45], [2.49, 0.21, 17.82], [3.47, 3.56, 18.25], [0.0, 2.22, 18.69], [1.74, 1.47, 19.06], [0.76, 3.96, 19.5], [2.5, 3.25, 19.86], [3.98, 1.89, 20.31], [2.47, 0.53, 20.71], [3.26, 4.43, 21.17], [1.7, 2.2, 21.66], [4.92, 1.57, 21.92], [3.55, 0.18, 22.31], [2.47, 3.43, 22.93], [4.17, 2.64, 23.32], [0.89, 0.33, 24.06], [0.11, 4.61, 23.89], [1.33, 3.26, 24.48], [0.1, 1.85, 25.03], [3.5, 0.7, 25.37], [3.53, 9.23, 7.06], [0.05, 8.63, 7.8], [1.29, 7.26, 7.91], [0.3, 5.67, 8.27], [3.45, 5.42, 8.55], [4.2, 7.85, 9.37], [2.52, 7.02, 9.46], [1.09, 5.65, 10.03], [4.98, 8.99, 10.61], [1.75, 8.27, 10.8], [3.27, 6.02, 11.27], [0.01, 5.3, 11.63], [3.98, 8.64, 12.15], [2.49, 7.28, 12.52], [0.76, 6.54, 12.9], [1.74, 9.03, 13.34], [0.0, 8.28, 13.71], [3.47, 6.94, 14.14], [0.0, 5.59, 14.58], [1.74, 4.85, 14.95], [0.76, 7.34, 15.39], [2.49, 6.59, 15.77], [4.01, 5.25, 16.2], [0.0, 8.6, 16.63], [3.25, 7.86, 17.01], [1.74, 5.65, 17.45], [0.0, 4.91, 17.82], [0.98, 8.26, 18.25], [2.49, 6.92, 18.69], [4.23, 6.17, 19.06], [3.25, 8.66, 19.5], [4.98, 7.92, 19.84], [1.51, 6.58, 20.31], [4.96, 5.22, 20.7], [0.76, 9.17, 21.16], [4.21, 6.91, 21.53], [2.47, 6.19, 21.91], [1.0, 4.85, 22.29], [0.04, 8.13, 22.72], [1.72, 7.42, 23.18], [3.28, 5.1, 23.72], [2.69, 9.24, 23.92], [3.88, 7.74, 24.21], [2.59, 6.39, 24.93], [0.71, 5.9, 25.12], [2.84, 2.84, 48.94], [2.84, 6.62, 48.51], [0.35, 4.69, 47.82], [2.85, 0.04, 47.34], [0.36, 1.68, 46.65], [0.36, 7.54, 45.79], [2.85, 4.12, 45.31], [2.85, 0.47, 44.21], [0.36, 2.18, 43.5], [2.85, 6.88, 43.45], [0.36, 5.18, 42.72], [0.36, 8.81, 41.66], [2.85, 2.89, 41.29], [2.85, 6.51, 40.23], [0.35, 4.81, 39.49], [2.85, 0.12, 39.46], [0.35, 1.81, 38.72], [0.35, 7.59, 37.66], [2.85, 4.11, 37.29], [2.85, 0.48, 36.23], [0.36, 2.18, 35.5], [2.85, 6.88, 35.46], [0.36, 5.18, 34.73], [0.36, 8.81, 33.67], [2.85, 2.89, 33.29], [2.85, 6.51, 32.24], [0.35, 4.81, 31.5], [2.85, 0.12, 31.46], [0.36, 1.78, 30.8], [0.37, 7.81, 29.68], [2.87, 3.98, 29.42], [2.86, 0.67, 27.5], [0.35, 2.19, 27.81], [2.88, 6.9, 27.69], [0.45, 5.08, 27.09], [0.18, 8.25, 25.85]], "relaxed_positions_A": [[1.04, 4.53, 7.06], [2.55, 3.93, 7.8], [3.79, 2.56, 7.91], [2.79, 0.97, 8.27], [0.96, 0.72, 8.55], [1.71, 3.15, 9.37], [0.03, 2.32, 9.46], [3.58, 0.95, 10.03], [2.49, 4.29, 10.61], [4.25, 3.58, 10.8], [0.78, 1.32, 11.27], [2.5, 0.6, 11.63], [1.49, 3.94, 12.15], [0.0, 2.58, 12.52], [3.25, 1.84, 12.9], [4.23, 4.33, 13.34], [2.49, 3.58, 13.71], [0.98, 2.24, 14.14], [2.49, 0.89, 14.58], [4.23, 0.15, 14.95], [3.25, 2.64, 15.39], [0.0, 1.89, 15.77], [1.51, 0.55, 16.2], [2.49, 3.9, 16.63], [0.76, 3.16, 17.01], [4.23, 0.95, 17.45], [2.49, 0.21, 17.82], [3.47, 3.56, 18.25], [0.0, 2.22, 18.69], [1.74, 1.47, 19.06], [0.76, 3.96, 19.5], [2.5, 3.24, 19.9], [3.99, 1.89, 20.31], [2.47, 0.53, 20.73], [3.27, 4.45, 21.16], [1.7, 2.23, 21.63], [4.93, 1.55, 21.93], [3.53, 0.18, 22.3], [2.49, 3.42, 22.95], [4.16, 2.62, 23.3], [0.84, 0.37, 23.96], [0.15, 4.67, 23.91], [1.33, 3.27, 24.44], [0.04, 1.85, 25.02], [3.44, 0.64, 25.38], [3.53, 9.23, 7.06], [0.05, 8.63, 7.8], [1.29, 7.26, 7.91], [0.3, 5.67, 8.27], [3.45, 5.42, 8.55], [4.2, 7.85, 9.37], [2.52, 7.02, 9.46], [1.09, 5.65, 10.03], [4.98, 8.99, 10.61], [1.75, 8.27, 10.8], [3.27, 6.02, 11.27], [0.01, 5.3, 11.63], [3.98, 8.64, 12.15], [2.49, 7.28, 12.52], [0.76, 6.54, 12.9], [1.74, 9.03, 13.34], [0.0, 8.28, 13.71], [3.47, 6.94, 14.14], [0.0, 5.59, 14.58], [1.74, 4.85, 14.95], [0.76, 7.34, 15.39], [2.49, 6.59, 15.77], [4.01, 5.25, 16.2], [0.0, 8.6, 16.63], [3.25, 7.86, 17.01], [1.74, 5.65, 17.45], [0.0, 4.91, 17.82], [0.98, 8.26, 18.25], [2.49, 6.92, 18.69], [4.23, 6.17, 19.06], [3.25, 8.66, 19.5], [4.99, 7.92, 19.87], [1.51, 6.58, 20.29], [4.97, 5.23, 20.72], [0.75, 9.2, 21.13], [4.21, 6.93, 21.51], [2.48, 6.21, 21.93], [1.02, 4.89, 22.29], [0.03, 8.16, 22.74], [1.72, 7.48, 23.12], [3.31, 5.11, 23.71], [2.65, 9.19, 23.92], [3.89, 7.71, 24.21], [2.71, 6.32, 25.06], [0.79, 5.93, 25.14], [2.87, 2.78, 48.88], [2.87, 6.57, 48.45], [0.38, 4.63, 47.76], [2.88, -0.02, 47.28], [0.38, 1.62, 46.59], [0.38, 7.48, 45.72], [2.88, 4.07, 45.25], [2.88, 0.42, 44.14], [0.38, 2.13, 43.43], [2.87, 6.82, 43.39], [0.38, 5.13, 42.66], [0.38, 8.75, 41.6], [2.87, 2.84, 41.23], [2.87, 6.46, 40.17], [0.38, 4.76, 39.43], [2.87, 0.06, 39.4], [0.38, 1.76, 38.66], [0.38, 7.53, 37.6], [2.87, 4.05, 37.23], [2.88, 0.43, 36.17], [0.38, 2.13, 35.44], [2.87, 6.82, 35.39], [0.38, 5.13, 34.66], [0.38, 8.75, 33.6], [2.87, 2.84, 33.23], [2.87, 6.46, 32.17], [0.38, 4.76, 31.44], [2.87, 0.06, 31.4], [0.38, 1.73, 30.73], [0.4, 7.75, 29.7], [2.9, 3.9, 29.39], [2.87, 0.6, 27.56], [0.38, 2.15, 27.73], [2.92, 6.84, 27.72], [0.47, 5.04, 27.11], [0.19, 8.26, 25.85]], "largest_force_eV_per_A": 0.068}, "notes_on_the_results": {"warnings": ["In r²SCAN's narrower gaps the two crystals' bands overlap, so charge that passes between them may make the offsets too small."]}, "run_times": ["structure search with the learned potential PET-MAD and D3 (126 atoms): 489 s on 16 vCPUs (AMD EPYC).", "r²SCAN+rVV10 potentials and edges of a bulk crystal in our DFT code, 2 runs (10 to 12 atoms): 5 to 7 s each on 16 vCPUs (AMD EPYC).", "HSE06 band edges of a bulk crystal in our DFT code, 2 runs (10 to 12 atoms): 7 to 13 s each on 16 vCPUs (AMD EPYC).", "r²SCAN+rVV10 relaxation of a slab in our DFT code, 3 runs (36 to 126 atoms): 31 to 489 s each on 16 vCPUs (Intel Xeon).", "r²SCAN+rVV10 single point of a slab in our DFT code, 3 runs (36 to 126 atoms): 18 to 138 s each on 16 vCPUs (AMD EPYC, Intel Xeon)."]}